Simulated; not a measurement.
{"formula": "ZrNb3(PO4)6", "space_group": "R3", "property": "orbital make-up of the electronic states", "method": {"name": "r²SCAN, with Löwdin's projections of the states", "program": "our DFT code", "known_error": "In our tests on 61 crystals, our DFT code and VASP agreed within 0.05 eV on a centre and 1 point on a share nine times in ten, but another choice of orbitals often changes a share by 10 to 60% of itself, and typically moves a centre by 0.1 eV, or by 0.3 for an early metal's d and 0.7 for a metal's p."}, "notes": ["Our DFT code projects the states on free atoms' orbitals, made orthogonal by Löwdin's method, and our own script averages over energy, so counts and shares are approximate.", "A shell's centre is the mean energy of the middle 80% of its filled states, over all its element's atoms, and its marks are the means around their 10% and 90% points. Its count includes its share of the bonds, so a formally empty shell has one too.", "Energies are from the valence-band top, and states are counted down to −12 eV. A shell may have gaps between its marks, so its centre is a mean and needn't be a level. Weight in a distant band can pull a mark far out, and the centre too.", "The shares of the highest filled and the lowest empty state are means over any states that are degenerate with them. Those within 0.3 eV can differ, since a flatter band nearby can outweigh that state.", "The rest of the states lies in shells that aren't named, such as most elements' outer s, or in no orbital, as between the atoms. Most metals' empty p shells aren't projected on, so their neighbours' counts and shares take in part of that weight.", "The remaining notes are on the crystal's structure and ground state.", "r²SCAN can choose the wrong magnetic order, or give one to a crystal that really has none."], "caution": "Some of these results are doubtful; see the notes after them.", "structure": {"cell": {"a": 8.784, "c": 22.283}, "sites": [["Zr", "3a", 0, 0, 0.0003], ["Nb", "3a", 0, 0, 0.2186], ["Nb", "3a", 0, 0, 0.502], ["Nb", "3a", 0, 0, 0.7189], ["P", "9b", 0.0492, 0.3834, 0.7769], ["P", "9b", 0.0566, 0.6747, 0.2776], ["O", "9b", 0.0066, 0.8222, 0.5547], ["O", "9b", 0.0257, 0.8314, 0.2683], ["O", "9b", 0.0431, 0.2083, 0.056], ["O", "9b", 0.042, 0.2075, 0.7691], ["O", "9b", 0.154, 0.4728, 0.1207], ["O", "9b", 0.1596, 0.7072, 0.6172], ["O", "9b", 0.1606, 0.4748, 0.833], ["O", "9b", 0.1706, 0.7117, 0.3332]], "relaxed_in": "r²SCAN", "starting_structure": "a guess, made by putting other elements into another crystal's structure, and relaxing or resizing it with learned potentials"}, "values": {"filled_shells": {"Zr 4d": {"electrons_per_atom": 1.6, "centre_eV": -7.2, "lower_mark_eV": -10.1, "upper_mark_eV": -4.7}, "Nb 4d": {"electrons_per_atom": 2.4, "centre_eV": -7.15, "lower_mark_eV": -10.5, "upper_mark_eV": -2.3}, "P 3p": {"electrons_per_atom": 1.0, "centre_eV": -8.59, "lower_mark_eV": -10.0, "upper_mark_eV": -5.7}, "O 2p": {"electrons_per_atom": 4.9, "centre_eV": -6.24, "lower_mark_eV": -9.6, "upper_mark_eV": -4.0}}, "shares_within_0.3_eV_of_the_valence_band_top_percent": {"Nb 4d": 71, "O 2p": 19, "P 3p": 4, "the rest": 6}, "shares_within_0.3_eV_of_the_conduction_band_bottom_percent": {"Nb 4d": 69, "O 2p": 19, "P 3p": 5, "Zr 4d": 1, "the rest": 6}, "shares_of_the_highest_filled_state_percent": {"Nb 4d": 71, "O 2p": 20, "P 3p": 3, "the rest": 6}, "shares_of_the_lowest_empty_state_percent": {"Nb 4d": 70, "O 2p": 17, "P 3p": 6, "the rest": 7}, "other_spins_edge_below_the_valence_band_top_eV": 3.56, "other_spins_edge_above_the_conduction_band_bottom_eV": 0.14, "top_and_bottom_have_opposite_spins": false}, "ground_state": {"method": "r²SCAN", "program": "our DFT code", "energy_above_hull_meV_per_atom": 0, "magnetic_order": "ferromagnetic"}, "notes_on_the_results": {"notes": ["What a shell has below the lowest energy that is counted, as in the 2s bands of N, O and F, is left out, so its count can be short. That limit may run through a band here, so the marks and centres of P 3p may depend on it.", "The remaining notes are on the crystal's structure and ground state.", "Without a U, the gap in r²SCAN of a compound with moments on an open d shell can be several times too narrow."]}, "run_times": {"this_property": ["Our DFT code, r²SCAN single point with density of states (34 atoms, 4×4×4 k-mesh, 8×8×8 k-mesh for the density of states, spin-polarised): 3.2 min on 16 vCPUs (AMD EPYC)."]}}